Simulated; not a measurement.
{"material": "P6/mmm TaB₂(10-12) on I-42m Cu₂CdGeTe₄(001)", "family": "metals on semiconductors and insulators", "design": {"substrate": "Cu2CdGeTe4", "film": "TaB2", "fit": 1}, "method": "One abrupt interface between two stoichiometric slabs in vacuum, at 0 K, with the film strained to the substrate. Indices are on the axes of each space group's standard setting. Each crystal was relaxed beforehand in r²SCAN+rVV10 in VASP. The learned potential PET-MAD ranked its faces and endings, and with D3 chose the arrangement, and but for magnetic metals and some other magnets set the film's thinning and inner displacements and each slab's far face, which DFT holds as they are. r²SCAN+rVV10 in our DFT code (PAW, 480 eV, dipole correction) relaxed up to 6 Å on each side of the interface, and the same atoms of each slab alone, for up to three pairs of endings. The values are those of the pair with the highest work of separation less the cost of its two cuts, which is the potential's less what the bare slabs gain in DFT. Band edges are those of the unstrained bulk crystals in HSE06, plus any spin–orbit shift from r²SCAN in VASP, lined up by the atoms' potentials in each slab's middle, and followed to the interface along any field there.", "check_against_measurements": {"summary": "The barriers were compared with published measurements on 249 pairs, whatever face was measured and with a pair's two barriers related by its measured gap, and were 0.45 eV off for electrons and 0.53 for holes (root mean square), with the largest misses on wide gaps. Their differences between two substrates under one metal beat predicting none, though for electrons only narrowly without the gaps of over 5 eV, but those between two metals on one substrate didn't: they were 0.44 eV off against 0.38, though 70% of those measured at 0.2 eV or more had the right sign. The works were compared with those of 62 pairs, mostly from liquid drops on ceramics or glass and then raised by 28% (the median by which the solid metals' calculated surface energies exceed their liquids' measured surface tensions), and were 0.76 J/m² too high on average, most of all on nitrides, SiC and diamond, and their differences were worse than predicting none (1.04 against 0.54 J/m²). The dipole is unchecked. Where two metals' barriers were calculated to differ by 0.65 eV or more, the measured difference was typically a third of that, so a ranking of metals is the calculation's, and may not hold in real contacts. The 25 electron barriers that were calculated at 0.6 eV or less, with 1.5 eV or more for holes, were 0.5 eV too low on average. About a fifth of the library was added after this comparison: most of its magnets, ordered alloys and semimetals, every crystal of over 24 atoms, and those with Pr, Nd or a noble gas. Eleven electron barriers with those metals, seven of them Cr's, were then 0.77 eV off, or 0.43 without Cr on BN, which was 2.2 eV too low. Three more were stopped unfinished.", "properties": {"electron barrier": {"bar": "missed, with an error in a change of substrate of 0.63 eV, against a bar of 0.40 and 1.31 for predicting no change", "least_change_taken_as_resolved": "0.65 eV"}, "hole barrier": {"bar": "missed, with an error in a change of substrate of 0.80 eV, against a bar of 0.40 and 1.71 for predicting no change", "least_change_taken_as_resolved": "0.8 eV"}}, "failed": {"a barrier's change between two metals on one substrate": "an error of 0.44 eV, against a bar of 0.40 and 0.38 for predicting no change", "work of separation": "an error in a change of 1.04 J/m², against a bar of 0.45 and 0.54 for predicting no change"}}, "warnings": ["Spin–orbit coupling may close or invert Cu₂CdGeTe₄'s gap, which these edges don't allow for, so they may be out by a few tenths of an eV.", "Nothing tests how far the two crystals would react in time, or whether this interface could be grown. Other faces, endings or oxygen contents can give very different values."], "caution": "Some of these results are doubtful; see the notes after them.", "substrate": {"formula": "Cu2CdGeTe4", "space_group": "I-42m", "lattice_lengths_A": [6.153, 6.153, 11.938], "face": "(001)", "cells_in_the_ending": 1, "outer_planes_before_relaxing": "Cu, Te₂ at 1.3 Å, CdGe at 3.0 Å (the cut goes through a plane of Cu₂, and leaves it partly filled, with Cu)", "on_the_relaxed_bare_face": "each element's outermost atom lies at a depth of 0.0 Å for Cu, 0.1 Å for Te, 1.6 Å for Cd and 1.8 Å for Ge", "hse06_gap_eV": 0.53, "r2scan_rvv10_gap_without_spin_orbit_coupling_eV": 0.16, "spin_orbit_coupling_included": true, "bare_ionisation_energy_eV": 4.84, "bare_electron_affinity_eV": 4.32}, "film": {"formula": "TaB2", "space_group": "P6/mmm", "lattice_lengths_A": [3.082, 3.082, 3.31], "face": "(10-12)", "cells_in_the_ending": 1, "outer_planes_before_relaxing": "Ta, B at 0.5 Å, B at 0.9 Å, Ta at 1.4 Å", "on_the_relaxed_bare_face": "each element's outermost atom lies at a depth of 0.0 Å for Ta and 0.1 Å for B", "note": "The lattice lengths are the unstrained crystal's, and the bare levels the strained film's.", "bare_work_function_eV": 4.11}, "fit": "2 cells of TaB₂(10-12) on 1 of Cu₂CdGeTe₄(001), with [10-1-1] along [100], in 37.9 Å² and 80 atoms; the film is strained by −0.2% and −2.1% in the plane and +0.5% along its normal", "values": {"electron_barrier_eV": 0.42, "hole_barrier_eV": 0.11, "work_of_separation_J_per_m2": 2.09, "shortest_distance_across_A": 2.15, "interface_dipole_eV": -0.62}, "standard_errors": {"electron_barrier_eV": 0.2, "hole_barrier_eV": 0.2, "interface_dipole_eV": 0.2}, "definitions": {"electron_barrier_eV": "The substrate's conduction edge less the Fermi level.", "hole_barrier_eV": "The Fermi level less the substrate's valence edge.", "work_of_separation_J_per_m2": "The energy to part the interface into two relaxed slabs, with the film still strained.", "shortest_distance_across_A": "The shortest distance between an atom of the substrate and one of the film.", "interface_dipole_eV": "How far joining raises the film's levels against the substrate's, from where a common vacuum level puts them.", "standard_errors": "Rough allowances for tied endings, a field in a slab, charge in r²SCAN's bands or a semimetal's gap on the k-mesh. They aren't statistical, and leave out the method's own error."}, "search": ["the learned potential PET-MAD, with D3's dispersion, relaxed 32 placings of 2 pairs of endings, and has a work of separation of 2.20 J/m² for this one", "Cu₂CdGeTe₄ ends, before relaxing and in one cell of its face, in Cu, Te₂ at 1.3 Å, CdGe at 3.0 Å (the cut goes through a plane of Cu₂, and leaves it partly filled, with Cu)", "TaB₂ ends, before relaxing and in one cell of its face, in Ta, B at 0.5 Å, B at 0.9 Å, Ta at 1.4 Å"], "other_endings": ["in the same DFT with TaB₂ ending in B, B at 0.5 Å, Ta at 0.9 Å, B at 1.4 Å, which ranks 0.85 J/m² behind: electron barrier 0.40 eV, hole barrier 0.13 eV, dipole +0.33 eV and work of separation 1.25 J/m², with a bare work function of 5.04 eV for TaB₂ and B–Cu nearest across (its joined cell's furthest atom, of Te, moved 1.39 Å; less sure, for charge in r²SCAN's own bands, a rearranged joined cell and a rearranged bare slab)"], "bonding": "shortest distance across 2.15 Å (B–Cu, the film's atom first); contacts within 1.17 times their covalent radii and 0.7 Å of both atoms' shortest: B–Cu 2.6 per nm² at 2.15 Å, Ta–Cu 2.6 per nm² at 2.62 Å, Ta–Te 13.2 per nm² at 2.79–3.12 Å", "structure": {"cell_A": [[6.153, 0.0, 0.0], [0.0, 6.153, 0.0], [0.0, 0.0, 48.0]], "symbols": "Cu Te Te Cd Ge Te Te Cu Cu Te Te Cd Ge Te Te Cu Cu Te Te Cd Ge Te Te Cu Cu Te Te Cd Ge Te Te Cu B B Ta B B Ta B B Ta B B Ta B B Ta B B Ta B B Ta B B Ta B B Ta B B Ta B B Ta B B Ta B B Ta B B Ta B B Ta B B Ta", "substrate_atoms": 32, "positions_from_the_learned_potential_A": [[3.08, 0.03, 6.97], [1.26, 4.59, 7.01], [4.93, 1.58, 7.01], [3.07, 3.07, 8.59], [6.15, 6.15, 8.7], [4.67, 4.69, 10.31], [1.47, 1.46, 10.31], [0.0, 3.08, 11.65], [3.08, 0.0, 11.65], [4.53, 1.63, 12.99], [1.63, 4.53, 12.99], [0.0, 0.0, 14.63], [3.08, 3.08, 14.63], [1.63, 1.63, 16.27], [4.53, 4.53, 16.27], [3.08, 0.0, 17.61], [0.0, 3.08, 17.61], [1.45, 4.7, 18.95], [4.7, 1.45, 18.95], [3.08, 3.08, 20.6], [0.0, 0.0, 20.6], [4.7, 4.7, 22.24], [1.45, 1.45, 22.24], [0.0, 3.08, 23.58], [3.08, 0.0, 23.58], [4.53, 1.62, 24.97], [1.62, 4.54, 24.94], [5.78, 5.77, 26.47], [2.53, 2.55, 26.5], [1.25, 0.7, 28.86], [4.16, 3.96, 28.21], [0.27, 3.03, 29.47], [1.0, 5.4, 41.03], [1.78, 0.79, 40.78], [5.69, 0.79, 40.18], [3.3, 0.79, 39.96], [4.02, 2.33, 39.49], [1.73, 5.4, 38.82], [5.51, 5.4, 38.39], [0.12, 0.79, 37.92], [3.94, 0.79, 37.49], [1.62, 0.79, 36.98], [2.37, 2.33, 36.52], [0.02, 5.41, 36.07], [3.84, 5.4, 35.6], [4.57, 0.79, 35.13], [2.24, 0.79, 34.64], [6.05, 0.79, 34.17], [0.64, 2.32, 33.71], [4.45, 5.42, 33.27], [2.14, 5.41, 32.76], [2.9, 0.79, 32.27], [0.55, 0.77, 31.82], [4.42, 0.79, 31.18], [5.13, 2.35, 30.99], [2.85, 2.39, 30.53], [1.0, 2.33, 41.03], [1.78, 3.87, 40.78], [5.69, 3.87, 40.18], [3.3, 3.87, 39.96], [4.02, 5.41, 39.49], [1.73, 2.33, 38.82], [5.51, 2.33, 38.39], [0.12, 3.87, 37.92], [3.94, 3.87, 37.49], [1.62, 3.87, 36.98], [2.37, 5.41, 36.52], [0.02, 2.33, 36.07], [3.84, 2.33, 35.6], [4.57, 3.87, 35.13], [2.23, 3.87, 34.65], [6.05, 3.87, 34.19], [0.65, 5.42, 33.72], [4.46, 2.32, 33.26], [2.14, 2.32, 32.76], [2.89, 3.87, 32.34], [0.55, 3.88, 31.93], [4.43, 3.87, 31.37], [5.13, 5.39, 31.0], [2.87, 5.32, 30.52]], "relaxed_positions_A": [[3.08, 0.03, 6.97], [1.26, 4.59, 7.01], [4.93, 1.58, 7.01], [3.07, 3.07, 8.59], [6.15, 6.15, 8.7], [4.67, 4.69, 10.31], [1.47, 1.46, 10.31], [0.0, 3.08, 11.65], [3.08, 0.0, 11.65], [4.53, 1.63, 12.99], [1.63, 4.53, 12.99], [0.0, 0.0, 14.63], [3.08, 3.08, 14.63], [1.63, 1.63, 16.27], [4.53, 4.53, 16.27], [3.08, 0.0, 17.61], [0.0, 3.08, 17.61], [1.45, 4.7, 18.95], [4.7, 1.45, 18.95], [3.08, 3.08, 20.6], [0.0, 0.0, 20.6], [4.7, 4.7, 22.24], [1.45, 1.45, 22.24], [0.0, 3.08, 23.58], [3.08, 0.0, 23.58], [4.53, 1.63, 24.96], [1.63, 4.54, 24.95], [5.72, 5.72, 26.4], [2.53, 2.55, 26.51], [1.24, 0.71, 28.89], [4.19, 3.98, 28.22], [0.31, 3.06, 29.47], [0.95, 5.4, 41.05], [1.73, 0.78, 40.81], [5.65, 0.78, 40.21], [3.26, 0.78, 39.99], [3.98, 2.32, 39.51], [1.68, 5.4, 38.85], [5.46, 5.4, 38.42], [0.08, 0.79, 37.95], [3.9, 0.79, 37.51], [1.58, 0.79, 37.01], [2.32, 2.32, 36.55], [-0.02, 5.4, 36.1], [3.8, 5.4, 35.63], [4.55, 0.79, 35.16], [2.22, 0.79, 34.67], [6.04, 0.78, 34.2], [0.63, 2.32, 33.72], [4.45, 5.41, 33.31], [2.14, 5.41, 32.76], [2.91, 0.78, 32.29], [0.55, 0.77, 31.84], [4.44, 0.77, 31.17], [5.13, 2.34, 30.99], [2.88, 2.37, 30.55], [0.95, 2.32, 41.05], [1.73, 3.86, 40.81], [5.65, 3.86, 40.21], [3.26, 3.86, 39.99], [3.98, 5.4, 39.51], [1.68, 2.32, 38.85], [5.46, 2.32, 38.42], [0.08, 3.86, 37.95], [3.9, 3.86, 37.51], [1.58, 3.86, 37.01], [2.32, 5.4, 36.55], [-0.02, 2.32, 36.1], [3.81, 2.32, 35.63], [4.55, 3.86, 35.15], [2.21, 3.86, 34.67], [6.04, 3.86, 34.21], [0.63, 5.41, 33.73], [4.45, 2.31, 33.29], [2.14, 2.31, 32.77], [2.88, 3.86, 32.35], [0.54, 3.87, 31.95], [4.44, 3.86, 31.37], [5.14, 5.38, 31.01], [2.9, 5.32, 30.51]], "largest_force_eV_per_A": 0.022}, "notes_on_the_results": {"known_limit": "Against measurements of liquid metals on crystals with a gap, this method's works of separation did worse than predicting no change. They are those of ideal, clean faces, and can be many times the measured ones, above all on diamond, SiC and nitrides. Our DFT code often warns that a k-mesh, which is shifted off Γ, lacks the crystal's symmetry. For 107 bulk crystals with that warning, the HSE06 gaps were within 0.1 eV of VASP's. Its effect on the slabs is untested. ", "warnings": ["Cu₂CdGeTe₄'s bare levels, and so the dipole, are those of its partly filled plane, and may be far from a real surface's. So may the line-up, where the crystals hardly bond.", "The Fermi level has reached r²SCAN's own valence band, whose carriers hold it back, so the barriers are less sure. The edges are read just behind the relaxed atoms.", "The joined cell has rearranged, moving an atom of Te in Cu₂CdGeTe₄ by 1.2 Å, and another search could end elsewhere.", "Alone, the slab of Cu₂CdGeTe₄ has rearranged, moving an atom of Cu by 1.3 Å. Its bare levels are that slab's, and the work is measured against it."]}, "run_times": ["structure search with the learned potential PET-MAD and D3 (80 atoms): 192 s on 16 vCPUs (AMD EPYC).", "r²SCAN+rVV10 potentials and edges of a bulk crystal in our DFT code (8 atoms): 7 s on 16 vCPUs (AMD EPYC).", "HSE06 band edges of a bulk crystal in our DFT code (8 atoms): 37 s on 16 vCPUs (AMD EPYC).", "r²SCAN+rVV10 relaxation of a slab in our DFT code, 5 runs (32 to 80 atoms): 80 to 318 s each on 16 vCPUs (Intel Xeon).", "r²SCAN+rVV10 single point of a slab in our DFT code, 5 runs (32 to 80 atoms): 33 to 299 s each on 16 vCPUs (Intel Xeon)."]}